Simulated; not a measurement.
{"material": "amorphous Si₅₃Mg₃₃Al₁₄ oxide", "family": "silicate, aluminate and oxynitride glasses", "design": {"Al": 14, "Mg": 33, "Sr": 0, "La": 0, "Y": 0, "Sc": 0, "Ta": 0, "Ti": 0, "nitrogen": 0}, "nominal_atomic_percent": {"Si": 20.39, "Mg": 12.69, "Al": 5.38, "O": 61.54}, "method": "One small cell of this glass, which a learned potential quenched from the melt. r²SCAN in the DFT code relaxed the atoms without spin, in a cell whose volume the potential had set, and HSE06 was run on the result. A gap lies between a cell's highest filled and lowest empty levels at Γ, so tail and defect states count. The formation energy is from the elements' crystals and O₂ and N₂ molecules, with no correction. The quench is many orders of magnitude faster than any real melt's, and the glass has no hydrogen or pores, so a deposited film may be denser or lighter. This composition may crystallise or unmix when it is really melted.", "check_against_measurements": "None of these values has been checked against measurements.", "atoms_in_the_cell": {"Al": 4, "Mg": 10, "O": 48, "Si": 16}, "shows_crystalline_order": false, "formation_energy_ev_per_atom": -2.932, "r2scan_gap_ev": 4.241, "hse06_gap_ev": 5.352, "relaxation": {"converged": true, "steps": 6, "energy_change_ev": -0.084, "largest_force_left_ev_per_angstrom": 0.041}, "structure_from_the_learned_potential": {"cubic_cell_side_angstrom": 10.097, "positions_angstrom": {"Al": [[7.286, 2.704, 9.131], [7.355, 9.763, 9.567], [3.093, 9.837, 0.038], [9.468, 5.93, 8.125]], "Mg": [[8.293, 3.032, 5.936], [5.307, 2.916, 4.398], [5.54, 8.597, 4.627], [2.233, 5.497, 7.508], [1.595, 7.296, 0.211], [6.422, 4.91, 7.875], [7.316, 2.829, 1.965], [6.818, 5.745, 3.791], [4.967, 0.146, 7.983], [2.364, 3.346, 5.784]], "O": [[7.163, 9.797, 3.874], [2.886, 6.556, 8.99], [8.367, 4.699, 4.864], [2.623, 5.272, 3.044], [5.059, 4.921, 4.334], [0.818, 4.003, 4.361], [1.855, 0.342, 5.244], [6.584, 4.702, 1.983], [6.568, 7.538, 3.081], [6.565, 7.433, 5.787], [6.16, 4.049, 9.587], [2.651, 3.606, 7.764], [8.539, 1.795, 2.955], [5.318, 6.642, 7.955], [10.006, 4.791, 9.303], [6.926, 2.04, 5.035], [3.095, 0.995, 8.528], [0.985, 1.953, 7.007], [4.114, 3.856, 1.006], [1.049, 2.427, 9.621], [5.376, 2.259, 2.565], [3.564, 1.111, 0.981], [0.373, 9.446, 7.123], [3.846, 7.327, 3.921], [2.887, 5.358, 5.669], [9.038, 9.807, 9.273], [7.085, 9.311, 1.126], [0.562, 3.889, 1.658], [9.248, 1.002, 5.393], [1.485, 9.249, 9.65], [2.639, 2.719, 2.819], [4.489, 9.759, 6.108], [8.564, 2.863, 0.28], [0.55, 6.704, 1.647], [7.789, 6.349, 7.866], [10.046, 6.603, 4.251], [5.056, 6.302, 0.398], [3.11, 8.488, 1.422], [3.77, 2.079, 5.248], [7.639, 3.436, 7.615], [6.73, 8.86, 8.138], [1.483, 8.472, 3.455], [3.805, 9.807, 3.688], [0.135, 7.39, 8.693], [6.498, 1.152, 9.12], [4.319, 8.765, 9.272], [0.204, 5.377, 6.613], [9.072, 8.533, 2.749]], "Si": [[0.567, 0.603, 6.157], [1.626, 3.995, 2.856], [7.477, 8.744, 2.568], [5.466, 4.764, 0.806], [6.677, 7.469, 7.357], [9.897, 5.215, 5.012], [2.037, 2.222, 8.341], [7.978, 1.078, 4.24], [10.092, 3.506, 0.162], [3.486, 0.484, 5.133], [0.236, 7.547, 2.939], [3.633, 5.711, 4.279], [4.373, 7.125, 9.252], [3.029, 8.501, 3.017], [3.945, 2.409, 1.804], [0.191, 9.027, 8.696]]}}, "structure_relaxed_by_dft": {"cubic_cell_side_angstrom": 10.097, "positions_angstrom": {"Al": [[7.279, 2.699, 9.134], [7.362, 9.757, 9.587], [3.083, 9.837, 0.056], [9.471, 5.935, 8.105]], "Mg": [[8.309, 2.999, 5.969], [5.298, 2.89, 4.396], [5.56, 8.586, 4.614], [2.259, 5.514, 7.5], [1.59, 7.306, 0.206], [6.43, 4.928, 7.943], [7.329, 2.84, 1.971], [6.814, 5.739, 3.765], [4.966, 0.141, 7.977], [2.346, 3.353, 5.781]], "O": [[7.156, 9.805, 3.879], [2.897, 6.548, 9.015], [8.358, 4.648, 4.873], [2.606, 5.281, 3.035], [5.048, 4.906, 4.314], [0.822, 3.993, 4.356], [1.852, 0.326, 5.253], [6.591, 4.702, 1.997], [6.598, 7.532, 3.084], [6.539, 7.415, 5.794], [6.158, 4.035, 9.626], [2.674, 3.618, 7.754], [8.536, 1.806, 2.969], [5.32, 6.646, 7.98], [10.021, 4.782, 9.268], [6.918, 2.026, 5.066], [3.09, 1.008, 8.504], [0.99, 1.99, 6.981], [4.117, 3.871, 1.032], [1.057, 2.435, 9.604], [5.384, 2.252, 2.568], [3.578, 1.128, 0.962], [0.36, 9.479, 7.133], [3.881, 7.318, 3.904], [2.892, 5.363, 5.654], [9.049, 9.786, 9.299], [7.078, 9.318, 1.142], [0.567, 3.902, 1.641], [9.245, 1.039, 5.401], [1.494, 9.238, 9.636], [2.65, 2.72, 2.815], [4.51, 9.762, 6.091], [8.568, 2.871, 0.272], [0.514, 6.747, 1.612], [7.793, 6.358, 7.851], [9.96, 6.557, 4.185], [5.065, 6.309, 0.42], [3.076, 8.479, 1.428], [3.753, 2.068, 5.254], [7.616, 3.446, 7.622], [6.73, 8.868, 8.139], [1.493, 8.397, 3.504], [3.789, 9.805, 3.684], [0.157, 7.391, 8.654], [6.503, 1.146, 9.127], [4.324, 8.772, 9.287], [0.203, 5.362, 6.589], [9.09, 8.575, 2.749]], "Si": [[0.559, 0.626, 6.157], [1.631, 3.984, 2.848], [7.494, 8.752, 2.577], [5.468, 4.774, 0.832], [6.675, 7.475, 7.358], [9.875, 5.198, 4.994], [2.053, 2.24, 8.328], [7.96, 1.088, 4.235], [10.093, 3.506, 0.15], [3.477, 0.469, 5.138], [0.223, 7.545, 2.927], [3.63, 5.711, 4.26], [4.376, 7.133, 9.279], [3.023, 8.492, 3.029], [3.96, 2.412, 1.804], [0.198, 9.029, 8.691]]}}, "run_times": ["a learned potential's quench at 7 K/ps in LAMMPS, 4 melts to a run, 4 runs (398 to 403 atoms): 2,911 to 3,661 s each on 4 vCPUs (Intel Xeon).", "a learned potential's quench of 6 small cells in LAMMPS (78 atoms): 218 s on 4 vCPUs (AMD EPYC).", "r²SCAN relaxation, 6 runs (78 atoms): 12 to 69 s each on 16 vCPUs (AMD EPYC, Intel Xeon).", "r²SCAN single point, 6 runs (78 atoms): 5 to 8 s each on 16 vCPUs (AMD EPYC).", "HSE06 single point, 6 runs (78 atoms): 12 to 34 s each on 16 vCPUs (AMD EPYC, Intel Xeon)."]}